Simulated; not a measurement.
{"formula": "MnIr4Ga3", "space_group": "I4/mmm", "property": "magnetic ground state among collinear orders", "method": {"name": "r²SCAN", "program": "dft", "known_error": "On metals of V to Ni other than oxides and halides in our tests, it told rightly whether a magnet has a net moment or is an antiferromagnet in 82 of 96, made strong magnets' net moments 14% too large on average, and gave moments to 13 of 22 that have no magnetic order. Its competing phases and elements may have used any of our builds. Put on one zero, their energies agreed within 0.13 meV per atom in nine of ten, but about one magnetic run in fifty ended in another state."}, "notes": ["The moments are spins alone, and a site's is that within a sphere whose radius is about 0.4 of its atom's shortest bond.", "The values with spin–orbit coupling rest on a further run, with no atom moved and the spins started along c. All the others leave it out.", "The polarisation is averaged over about 0.1 eV.", "Moments that are too large can reverse the polarisation's sign, as they do in iron.", "In our tests r²SCAN made most magnetic metals' net moments too large, a few by over half. A weak moment can be several times too large, and even a large one may not be real."], "caution": "Some of these results are doubtful; see the notes after them.", "values": {"magnetic_order": "ferromagnetic", "kind_of_order_is_decided_in_this_method": true, "net_moment_μB_per_formula_unit": 4.55, "magnetisation_T": 0.48, "site_moments_μB": {"Mn": 3.86, "Ir": 0.17}, "spin_polarisation_at_fermi_level_percent": 40, "with_spin_orbit": {"sizes_of_spin_moments_μB": {"Mn": 3.86, "Ir": 0.16}, "net_spin_moment_μB_per_formula_unit": 4.52}, "without_it_on_the_same_k_points": {"sizes_of_spin_moments_μB": {"Mn": 3.87, "Ir": 0.17}, "net_spin_moment_μB_per_formula_unit": 4.56}, "list_of_orders": [{"order": "spins opposed in none of the Mn–Mn pairs at 4.27 Å and half at 6.78 Å", "energy_meV_per_magnetic_atom": -2.0}, {"order": "parallel spins", "energy_meV_per_magnetic_atom": 0}, {"order": "spins opposed in none of the Mn–Mn pairs at 4.27 Å and all at 6.78 Å", "energy_meV_per_magnetic_atom": 20}, {"order": "spins opposed in half of the Mn–Mn pairs at 4.27 Å and half at 6.78 Å", "energy_meV_per_magnetic_atom": 23}, {"order": "spins opposed in all of the Mn–Mn pairs at 4.27 Å and half at 6.78 Å", "energy_meV_per_magnetic_atom": 47}]}, "structure": {"cell": {"a": 4.275, "c": 12.13}, "sites": [["Mn", "2a", 0, 0, 0], ["Ir", "8g", 0, 0.5, 0.1273], ["Ga", "2b", 0, 0, 0.5], ["Ga", "4e", 0, 0, 0.2475]], "relaxed_in": "r²SCAN", "starting_structure": "a guess, made by putting other elements into another crystal's structure, and relaxing or resizing it with learned potentials"}, "ground_state": {"method": "r²SCAN", "program": "dft", "energy_above_hull_meV_per_atom": 0}, "notes_on_the_results": {"notes": ["By their coarse meshes of k-points, the list's energies can be several meV off.", "This is the lowest state found from five collinear starts. The list's distances and energies, per Mn, are from rougher runs with fewer k-points, on the structure relaxed from parallel spins. With the two compared states relaxed and with the full k-points, the best other state lies 4.8 meV per Mn higher. The best other state turns over less often than the simplest orders do, as with two layers up and two down, or unevenly, as with one spin in four. Against parallel spins, the lowest of the simplest lies at +23 meV per Mn in the rougher runs."]}}